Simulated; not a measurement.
{"material": "P-6m2 InSe(0001) on P6₃/mmc ScAl₃C₃(0001)", "family": "junctions of semiconductors and insulators", "design": {"substrate": "ScAl3C3", "film": "InSe P-6m2", "fit": 1}, "method": "One abrupt interface between two stoichiometric slabs in vacuum, at 0 K, with the film strained to the substrate. Indices are on the axes of each space group's standard setting. Each crystal was relaxed beforehand in r²SCAN+rVV10 in VASP. The learned potential PET-MAD ranked its faces and endings, and with D3 chose the arrangement, and but for magnetic metals and some other magnets set the film's thinning and inner displacements and each slab's far face, which DFT holds as they are. r²SCAN+rVV10 in our DFT code (PAW, 480 eV, dipole correction) relaxed up to 6 Å on each side of the interface, and the same atoms of each slab alone, for up to three pairs of endings. The values are those of the pair with the highest work of separation less the cost of its two cuts, which is the potential's less what the bare slabs gain in DFT. Band edges are those of the unstrained bulk crystals in HSE06, plus any spin–orbit shift from r²SCAN in VASP, lined up by the atoms' potentials in each slab's middle, and followed to the interface along any field there.", "check_against_measurements": {"summary": "The valence offsets were compared with published measurements on 103 pairs, whatever face was measured, and the conduction offsets on 40, many of them derived from measured gaps. They were 0.91 and 0.93 eV off (root mean square). Half of the valence offsets were within 0.38 eV, but 19 missed by over 1 eV, and the worst by 3.9 eV. Sorted afterwards, those with a face that is said to be made neutral by a partly filled plane, or with a warning of a field, did no better than predicting no change, and those with a gap of over 6 eV were about 1.2 eV off. The work and the dipole are unchecked. About a fifth of the library was added after this comparison: most of its magnets, ordered alloys and semimetals, every crystal of over 24 atoms, and those with Pr, Nd or a noble gas.", "properties": {"valence offset": {"bar": "missed, with a mean error in a change of 0.92 eV, against a bar of 0.35 and 1.76 for predicting no change", "least_change_taken_as_resolved": "0.95 eV"}, "conduction offset": {"bar": "missed, with a mean error in a change of 0.70 eV, against a bar of 0.35 and 1.42 for predicting no change", "least_change_taken_as_resolved": "0.95 eV"}}}, "warnings": ["Nothing tests how far the two crystals would react in time, or whether this interface could be grown. Other faces, endings or oxygen contents can give very different values."], "caution": "Some of these results are doubtful; see the notes after them.", "substrate": {"formula": "ScAl3C3", "space_group": "P6_3/mmc", "lattice_lengths_A": [3.342, 3.342, 16.691], "face": "(0001)", "cells_in_the_ending": 2, "outer_planes_before_relaxing": "Sc, C₂ at 1.5 Å, Al₂ at 2.2 Å", "on_the_relaxed_bare_face": "each element's outermost atom lies at a depth of 0.0 Å for Sc, 1.0 Å for C and 1.7 Å for Al", "hse06_gap_eV": 0.73, "r2scan_rvv10_gap_without_spin_orbit_coupling_eV": 0.26, "spin_orbit_coupling_included": false, "bare_ionisation_energy_eV": 2.17, "bare_electron_affinity_eV": 1.44}, "film": {"formula": "InSe", "space_group": "P-6m2", "lattice_lengths_A": [4.026, 4.026, 16.891], "face": "(0001)", "cells_in_the_ending": 1, "outer_planes_before_relaxing": "Se, In at 1.3 Å", "on_the_relaxed_bare_face": "each element's outermost atom lies at a depth of 0.0 Å for Se and 1.4 Å for In", "note": "The lattice lengths are the unstrained crystal's, and the bare levels the strained film's.", "hse06_gap_eV": 1.1, "r2scan_rvv10_gap_without_spin_orbit_coupling_eV": 0.79, "spin_orbit_coupling_included": true, "bare_ionisation_energy_eV": 5.58, "bare_electron_affinity_eV": 4.48}, "fit": "3 cells of InSe(0001) on 4 of ScAl₃C₃(0001), with [1-100] along [11-20], in 38.7 Å² and 132 atoms; the film is strained by −4.1% and −4.1% in the plane and +2.8% along its normal", "values": {"valence_offset_eV": -1.24, "conduction_offset_eV": -0.87, "work_of_separation_J_per_m2": 0.87, "shortest_distance_across_A": 2.97, "interface_dipole_eV": 2.17, "alignment": "a broken gap (type III), with the lower conduction edge in InSe and the higher valence edge in ScAl₃C₃"}, "standard_errors": {"valence_offset_eV": 0.2, "conduction_offset_eV": 0.2, "interface_dipole_eV": 0.2}, "definitions": {"valence_offset_eV": "The film's valence edge less the substrate's.", "conduction_offset_eV": "The film's conduction edge less the substrate's.", "work_of_separation_J_per_m2": "The energy to part the interface into two relaxed slabs, with the film still strained.", "shortest_distance_across_A": "The shortest distance between an atom of the substrate and one of the film.", "interface_dipole_eV": "How far joining raises the film's levels against the substrate's, from where a common vacuum level puts them.", "standard_errors": "Rough allowances for tied endings, a field in a slab, charge in r²SCAN's bands or a semimetal's gap on the k-mesh. They aren't statistical, and leave out the method's own error."}, "search": ["the learned potential PET-MAD, with D3's dispersion, relaxed 32 placings, and has a work of separation of 1.19 J/m² for this one", "ScAl₃C₃(0001) is made neutral by a partly filled outer plane, and ends, before relaxing and in 2 cells of its face, in Sc, C₂ at 1.5 Å, Al₂ at 2.2 Å", "InSe ends, before relaxing and in one cell of its face, in Se, In at 1.3 Å"], "other_endings": [], "bonding": "shortest distance across 2.97 Å (Se–Sc, the film's atom first); contacts within 1.17 times their covalent radii and 0.7 Å of both atoms' shortest: Se–Sc 10.3 per nm² at 2.97–2.99 Å", "structure": {"cell_A": [[-6.685, 0.0, 0.0], [3.342, -5.789, 0.0], [0.0, 0.0, 71.68]], "symbols": "Sc C C Al Al Al C Al C Al Al C C Sc Sc C C Al Al Al C Al C Al Al C C Sc Sc C C Al Al Al C Al C Al Al C C Sc Sc C C Al Al Al C Al C Al Al C C Sc Sc C C Al Al Al C Al C Al Al C C Sc Sc C C Al Al Al C Al C Al Al C C Sc Se In In Se Se In In Se Se In In Se Se In In Se Se In In Se Se In In Se Se In In Se Se In In Se Se In In Se Se In In Se Se In In Se Se In In Se", "substrate_atoms": 84, "positions_from_the_learned_potential_A": [[-4.89, -2.82, 6.75], [0.09, -1.88, 7.79], [-1.76, -4.87, 8.0], [-1.77, -1.02, 8.4], [-3.25, -3.8, 8.64], [-0.01, -1.94, 10.51], [-1.67, -0.97, 10.51], [-1.67, -4.82, 10.56], [-3.35, -3.87, 10.61], [-1.67, -0.96, 12.58], [-3.34, -3.86, 12.58], [0.0, -1.93, 13.28], [-1.67, -4.82, 13.28], [1.67, -2.89, 14.74], [-1.67, -2.89, 14.74], [-1.67, -0.96, 16.2], [-3.34, -3.86, 16.2], [0.0, -1.93, 16.9], [-1.67, -4.82, 16.9], [-1.67, -0.96, 18.91], [0.0, -1.93, 18.91], [-3.34, -3.86, 18.91], [-1.67, -4.82, 18.91], [0.0, -1.93, 20.92], [-1.67, -4.82, 20.92], [-1.67, -0.96, 21.63], [-3.34, -3.86, 21.63], [1.67, -2.89, 23.09], [-1.67, -2.89, 23.09], [0.0, -1.93, 24.54], [-1.67, -4.82, 24.54], [-1.67, -0.96, 25.25], [-3.34, -3.86, 25.25], [0.0, -1.93, 27.31], [-1.68, -0.97, 27.22], [-1.68, -4.83, 27.46], [-3.34, -3.86, 27.29], [-1.57, -0.91, 29.2], [-3.44, -3.92, 29.41], [-0.08, -1.98, 29.81], [-1.59, -4.78, 29.89], [-1.58, -2.84, 31.09], [-3.22, -5.72, 6.75], [1.76, -4.77, 7.79], [-3.43, -1.98, 8.0], [-0.1, -3.92, 8.4], [-4.92, -0.91, 8.64], [1.66, -4.83, 10.51], [0.0, -3.86, 10.51], [-3.34, -1.93, 10.56], [-5.02, -0.97, 10.61], [0.0, -3.86, 12.58], [-5.01, -0.96, 12.58], [1.67, -4.82, 13.28], [-3.34, -1.93, 13.28], [0.0, 0.0, 14.74], [-3.34, -0.0, 14.74], [0.0, -3.86, 16.2], [-5.01, -0.96, 16.2], [1.67, -4.82, 16.9], [-3.34, -1.93, 16.9], [0.0, -3.86, 18.91], [1.67, -4.82, 18.91], [-5.01, -0.96, 18.91], [-3.34, -1.93, 18.91], [1.67, -4.82, 20.92], [-3.34, -1.93, 20.92], [0.0, -3.86, 21.63], [-5.01, -0.96, 21.63], [0.0, 0.0, 23.09], [-3.34, -0.0, 23.09], [1.67, -4.82, 24.54], [-3.34, -1.93, 24.54], [0.0, -3.86, 25.25], [-5.01, -0.96, 25.25], [1.67, -4.83, 27.31], [-0.01, -3.87, 27.22], [-3.35, -1.94, 27.42], [-5.01, -0.97, 27.29], [0.1, -3.8, 29.2], [-5.11, -1.02, 29.41], [1.59, -4.87, 29.81], [-3.26, -1.88, 29.94], [0.09, -5.73, 31.09], [-3.77, -0.82, 64.93], [0.68, -4.68, 63.57], [0.69, -4.68, 60.8], [-3.77, -0.82, 59.44], [-1.55, -0.82, 56.26], [-3.77, -0.82, 54.9], [-3.77, -0.82, 52.12], [-1.54, -0.82, 50.77], [-3.77, -0.82, 47.58], [0.68, -4.68, 46.22], [0.69, -4.68, 43.44], [-3.77, -0.82, 42.09], [-1.55, -0.82, 38.9], [-3.77, -0.82, 37.56], [-3.8, -1.0, 34.79], [-1.58, -0.92, 33.3], [-0.43, -2.75, 64.93], [-6.0, -0.82, 63.57], [-6.0, -0.82, 60.8], [-0.43, -2.75, 59.44], [-4.89, -2.75, 56.26], [-0.43, -2.75, 54.9], [-0.43, -2.75, 52.12], [-4.88, -2.75, 50.77], [-0.43, -2.75, 47.58], [-6.0, -0.82, 46.22], [-6.0, -0.82, 43.44], [-0.43, -2.75, 42.09], [-4.89, -2.75, 38.9], [-0.43, -2.75, 37.57], [-0.35, -2.82, 34.8], [-4.92, -2.82, 33.22], [-3.77, -4.68, 64.93], [-2.66, -2.75, 63.57], [-2.66, -2.75, 60.8], [-3.77, -4.68, 59.44], [-1.55, -4.68, 56.26], [-3.77, -4.68, 54.9], [-3.77, -4.68, 52.12], [-1.54, -4.68, 50.77], [-3.77, -4.68, 47.58], [-2.66, -2.75, 46.22], [-2.66, -2.75, 43.44], [-3.77, -4.68, 42.09], [-1.55, -4.68, 38.9], [-3.77, -4.69, 37.54], [-3.83, -4.7, 34.71], [-1.51, -4.74, 33.39]], "relaxed_positions_A": [[-4.89, -2.82, 6.75], [0.09, -1.88, 7.79], [-1.76, -4.87, 8.0], [-1.77, -1.02, 8.4], [-3.25, -3.8, 8.64], [-0.01, -1.94, 10.51], [-1.67, -0.97, 10.51], [-1.67, -4.82, 10.56], [-3.35, -3.87, 10.61], [-1.67, -0.96, 12.58], [-3.34, -3.86, 12.58], [0.0, -1.93, 13.28], [-1.67, -4.82, 13.28], [1.67, -2.89, 14.74], [-1.67, -2.89, 14.74], [-1.67, -0.96, 16.2], [-3.34, -3.86, 16.2], [0.0, -1.93, 16.9], [-1.67, -4.82, 16.9], [-1.67, -0.96, 18.91], [0.0, -1.93, 18.91], [-3.34, -3.86, 18.91], [-1.67, -4.82, 18.91], [0.0, -1.93, 20.92], [-1.67, -4.82, 20.92], [-1.67, -0.96, 21.63], [-3.34, -3.86, 21.63], [1.67, -2.89, 23.09], [-1.67, -2.89, 23.09], [0.0, -1.93, 24.54], [-1.67, -4.82, 24.54], [-1.67, -0.96, 25.25], [-3.34, -3.86, 25.25], [0.0, -1.94, 27.28], [-1.67, -0.97, 27.22], [-1.67, -4.83, 27.45], [-3.34, -3.86, 27.29], [-1.57, -0.92, 29.22], [-3.45, -3.92, 29.4], [-0.08, -1.99, 29.86], [-1.6, -4.79, 29.91], [-1.59, -2.87, 31.1], [-3.22, -5.72, 6.75], [1.76, -4.77, 7.79], [-3.43, -1.98, 8.0], [-0.1, -3.92, 8.4], [-4.92, -0.91, 8.64], [1.66, -4.83, 10.51], [0.0, -3.86, 10.51], [-3.34, -1.93, 10.56], [-5.02, -0.97, 10.61], [0.0, -3.86, 12.58], [-5.01, -0.96, 12.58], [1.67, -4.82, 13.28], [-3.34, -1.93, 13.28], [0.0, 0.0, 14.74], [-3.34, 0.0, 14.74], [0.0, -3.86, 16.2], [-5.01, -0.96, 16.2], [1.67, -4.82, 16.9], [-3.34, -1.93, 16.9], [0.0, -3.86, 18.91], [1.67, -4.82, 18.91], [-5.01, -0.96, 18.91], [-3.34, -1.93, 18.91], [1.67, -4.82, 20.92], [-3.34, -1.93, 20.92], [0.0, -3.86, 21.63], [-5.01, -0.96, 21.63], [0.0, 0.0, 23.09], [-3.34, 0.0, 23.09], [1.67, -4.82, 24.54], [-3.34, -1.93, 24.54], [0.0, -3.86, 25.25], [-5.01, -0.96, 25.25], [1.67, -4.83, 27.27], [-0.0, -3.87, 27.22], [-3.35, -1.94, 27.35], [-5.01, -0.97, 27.29], [0.1, -3.81, 29.2], [-5.12, -1.04, 29.4], [1.58, -4.88, 29.87], [-3.27, -1.9, 30.01], [0.07, -5.75, 31.1], [-3.81, -0.69, 64.92], [0.64, -4.55, 63.57], [0.65, -4.54, 60.79], [-3.81, -0.68, 59.44], [-1.58, -0.69, 56.25], [-3.81, -0.69, 54.89], [-3.81, -0.69, 52.12], [-1.58, -0.69, 50.76], [-3.81, -0.69, 47.57], [0.64, -4.55, 46.21], [0.65, -4.54, 43.43], [-3.81, -0.68, 42.08], [-1.58, -0.69, 38.89], [-3.81, -0.68, 37.54], [-3.76, -1.06, 34.79], [-1.55, -0.93, 33.34], [-0.47, -2.62, 64.92], [-6.04, -0.69, 63.57], [-6.04, -0.68, 60.79], [-0.47, -2.61, 59.44], [-4.93, -2.62, 56.25], [-0.47, -2.62, 54.89], [-0.47, -2.62, 52.12], [-4.92, -2.62, 50.76], [-0.47, -2.62, 47.57], [-6.04, -0.69, 46.21], [-6.04, -0.68, 43.43], [-0.47, -2.61, 42.08], [-4.93, -2.62, 38.89], [-0.47, -2.62, 37.55], [-0.29, -2.85, 34.8], [-4.91, -2.82, 33.15], [-3.81, -4.55, 64.92], [-2.7, -2.62, 63.57], [-2.7, -2.61, 60.79], [-3.81, -4.54, 59.44], [-1.58, -4.55, 56.25], [-3.81, -4.55, 54.89], [-3.81, -4.54, 52.12], [-1.58, -4.55, 50.76], [-3.81, -4.54, 47.57], [-2.7, -2.62, 46.21], [-2.7, -2.61, 43.43], [-3.81, -4.54, 42.08], [-1.58, -4.55, 38.89], [-3.82, -4.54, 37.51], [-3.84, -4.67, 34.71], [-1.5, -4.75, 33.42]], "largest_force_eV_per_A": 0.048}, "notes_on_the_results": {"warnings": ["ScAl₃C₃'s bare levels, and so the dipole, are those of its partly filled plane, and may be far from a real surface's. So may the line-up, where the crystals hardly bond.", "In r²SCAN's narrower gaps the two crystals' bands overlap, so charge that passes between them may make the offsets too small."]}, "run_times": ["structure search with the learned potential PET-MAD and D3 (132 atoms): 273 s on 16 vCPUs (AMD EPYC).", "r²SCAN+rVV10 potentials and edges of a bulk crystal in our DFT code, 2 runs (8 to 14 atoms): 7 to 11 s each on 16 vCPUs (AMD EPYC, Intel Xeon).", "HSE06 band edges of a bulk crystal in our DFT code, 2 runs (8 to 14 atoms): 7 to 10 s each on 16 vCPUs (AMD EPYC).", "r²SCAN+rVV10 relaxation of a slab in our DFT code, 2 runs (84 to 132 atoms): 500 to 4,247 s each on 16 vCPUs (AMD EPYC).", "r²SCAN+rVV10 single point of a slab in our DFT code, 2 runs (84 to 132 atoms): 217 to 1,493 s each on 16 vCPUs (AMD EPYC, Intel Xeon).", "r²SCAN+rVV10 relaxation of a slab in our DFT code (48 atoms): 39 s on 16 vCPUs (AMD EPYC).", "r²SCAN+rVV10 single point of a slab in our DFT code (48 atoms): 45 s on 16 vCPUs (AMD EPYC)."]}